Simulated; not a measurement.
{"material": "Cmc2₁ Mg₂PN₃(100) on F-43m GaSb(110)", "family": "junctions of semiconductors and insulators", "design": {"substrate": "GaSb", "film": "Mg2PN3", "fit": 1}, "method": "One abrupt interface between two stoichiometric slabs in vacuum, at 0 K, with the film strained to the substrate. Indices are on the axes of each space group's standard setting. Each crystal was relaxed beforehand in r²SCAN+rVV10 in VASP. The learned potential PET-MAD ranked its faces and endings, and with D3 chose the arrangement, and but for magnetic metals and some other magnets set the film's thinning and inner displacements and each slab's far face, which DFT holds as they are. r²SCAN+rVV10 in our DFT code (PAW, 480 eV, dipole correction) relaxed up to 6 Å on each side of the interface, and the same atoms of each slab alone, for up to three pairs of endings. The values are those of the pair with the highest work of separation less the cost of its two cuts, which is the potential's less what the bare slabs gain in DFT. Band edges are those of the unstrained bulk crystals in HSE06, plus any spin–orbit shift from r²SCAN in VASP, lined up by the atoms' potentials in each slab's middle, and followed to the interface along any field there.", "check_against_measurements": {"summary": "The valence offsets were compared with published measurements on 103 pairs, whatever face was measured, and the conduction offsets on 40, many of them derived from measured gaps. They were 0.91 and 0.93 eV off (root mean square). Half of the valence offsets were within 0.38 eV, but 19 missed by over 1 eV, and the worst by 3.9 eV. Sorted afterwards, those with a face that is said to be made neutral by a partly filled plane, or with a warning of a field, did no better than predicting no change, and those with a gap of over 6 eV were about 1.2 eV off. The work and the dipole are unchecked. About a fifth of the library was added after this comparison: most of its magnets, ordered alloys and semimetals, every crystal of over 24 atoms, and those with Pr, Nd or a noble gas.", "properties": {"valence offset": {"bar": "missed, with a mean error in a change of 0.92 eV, against a bar of 0.35 and 1.76 for predicting no change", "least_change_taken_as_resolved": "0.95 eV"}, "conduction offset": {"bar": "missed, with a mean error in a change of 0.70 eV, against a bar of 0.35 and 1.42 for predicting no change", "least_change_taken_as_resolved": "0.95 eV"}}}, "known_limit": "Our DFT code often warns that a k-mesh, which is shifted off Γ, lacks the crystal's symmetry. For 107 bulk crystals with that warning, the HSE06 gaps were within 0.1 eV of VASP's. Its effect on the slabs is untested.", "warnings": ["Nothing tests how far the two crystals would react in time, or whether this interface could be grown. Other faces, endings or oxygen contents can give very different values."], "substrate": {"formula": "GaSb", "space_group": "F-43m", "lattice_lengths_A": [6.11, 6.11, 6.11], "face": "(110)", "cells_in_the_ending": 1, "outer_planes_before_relaxing": "GaSb, GaSb at 2.2 Å", "on_the_relaxed_bare_face": "each element's outermost atom lies at a depth of 0.0 Å for Sb and 0.8 Å for Ga", "hse06_gap_eV": 0.61, "r2scan_rvv10_gap_without_spin_orbit_coupling_eV": 0.49, "spin_orbit_coupling_included": true, "bare_ionisation_energy_eV": 4.57, "bare_electron_affinity_eV": 3.96}, "film": {"formula": "Mg2PN3", "space_group": "Cmc2_1", "lattice_lengths_A": [9.699, 5.637, 4.687], "face": "(100)", "cells_in_the_ending": 1, "outer_planes_before_relaxing": "Mg₂N₂, P₂N₂ at 1.6 Å, Mg₂N₂ at 3.1 Å", "on_the_relaxed_bare_face": "each element's outermost atom lies at a depth of 0.0 Å for Mg, 0.1 Å for N and 1.5 Å for P", "note": "The lattice lengths are the unstrained crystal's, and the bare levels the strained film's.", "hse06_gap_eV": 5.15, "r2scan_rvv10_gap_without_spin_orbit_coupling_eV": 4.32, "spin_orbit_coupling_included": false, "bare_ionisation_energy_eV": 4.43, "bare_electron_affinity_eV": -0.72}, "fit": "4 cells of Mg₂PN₃(100) on 4 of GaSb(110), with [01-1] along [1-1-2], in 105.6 Å² and 280 atoms; the film is strained by +2.2% and −2.3% in the plane and +0.1% along its normal", "values": {"valence_offset_eV": -0.29, "conduction_offset_eV": 4.24, "work_of_separation_J_per_m2": 0.37, "shortest_distance_across_A": 2.95, "interface_dipole_eV": -0.43, "alignment": "straddling (type I), with the lower conduction edge in GaSb and the higher valence edge in GaSb"}, "standard_errors": {}, "definitions": {"valence_offset_eV": "The film's valence edge less the substrate's.", "conduction_offset_eV": "The film's conduction edge less the substrate's.", "work_of_separation_J_per_m2": "The energy to part the interface into two relaxed slabs, with the film still strained.", "shortest_distance_across_A": "The shortest distance between an atom of the substrate and one of the film.", "interface_dipole_eV": "How far joining raises the film's levels against the substrate's, from where a common vacuum level puts them."}, "search": ["the learned potential PET-MAD, with D3's dispersion, relaxed 32 placings, and has a work of separation of 0.41 J/m² for this one", "GaSb ends, before relaxing and in one cell of its face, in GaSb, GaSb at 2.2 Å", "Mg₂PN₃ ends, before relaxing and in one cell of its face, in Mg₂N₂, P₂N₂ at 1.6 Å, Mg₂N₂ at 3.1 Å"], "other_endings": [], "bonding": "shortest distance across 2.95 Å (Mg–Sb, the film's atom first); contacts within 1.17 times their covalent radii and 0.7 Å of both atoms' shortest: Mg–Sb 3.8 per nm² at 2.95–3.17 Å", "structure": {"cell_A": [[4.32, 6.11, 0.0], [-12.961, 6.11, 0.0], [0.0, 0.0, 56.0]], "symbols": "Ga Sb Ga Sb Ga Sb Ga Sb Ga Sb Ga Sb Ga Sb Ga Sb Ga Sb Ga Sb Ga Sb Ga Sb Ga Sb Ga Sb Ga Sb Ga Sb Ga Sb Ga Sb Ga Sb Ga Sb Ga Sb Ga Sb Ga Sb Ga Sb Ga Sb Ga Sb Ga Sb Ga Sb Ga Sb Ga Sb Ga Sb Ga Sb Ga Sb Ga Sb Ga Sb Ga Sb Ga Sb Ga Sb Ga Sb Ga Sb Ga Sb Ga Sb Ga Sb Ga Sb Mg Mg N N P P N N N N Mg Mg Mg Mg N N P P N N N N Mg Mg Mg Mg N N P P N N N N Mg Mg Mg Mg N N P P N N N N Mg Mg Mg Mg N N P P N N N N Mg Mg Mg Mg N N P P N N N N Mg Mg Mg Mg N N P P N N N N Mg Mg Mg Mg N N P P N N N N Mg Mg Mg Mg N N P P N N N N Mg Mg Mg Mg N N P P N N N N Mg Mg Mg Mg N N P P N N N N Mg Mg Mg Mg N N P P N N N N Mg Mg Mg Mg N N P P N N N N Mg Mg Mg Mg N N P P N N N N Mg Mg Mg Mg N N P P N N N N Mg Mg Mg Mg N N P P N N N N Mg Mg", "substrate_atoms": 88, "positions_from_the_learned_potential_A": [[-4.33, 6.57, 7.51], [-6.49, 7.85, 6.73], [-6.48, 9.14, 9.07], [-8.64, 4.57, 9.2], [-8.64, 6.12, 11.34], [-6.48, 7.66, 11.3], [-6.48, 9.16, 13.48], [-8.64, 10.69, 13.48], [-8.64, 6.11, 15.64], [-6.48, 7.64, 15.64], [-6.48, 9.16, 17.81], [-8.64, 10.69, 17.81], [-8.64, 6.11, 19.97], [-6.48, 7.64, 19.97], [-6.48, 9.16, 22.13], [-8.64, 10.69, 22.13], [-8.64, 6.12, 24.26], [-6.48, 7.64, 24.29], [-6.51, 9.13, 26.49], [-8.66, 10.68, 26.41], [-8.6, 6.47, 28.18], [-6.42, 7.8, 28.81], [-0.01, 6.57, 7.51], [-2.17, 7.85, 6.73], [-2.16, 9.14, 9.07], [-4.32, 4.57, 9.2], [-4.32, 6.12, 11.34], [-2.16, 7.66, 11.3], [-6.48, 3.05, 13.48], [-8.64, 4.58, 13.48], [-4.32, 6.11, 15.64], [-2.16, 7.64, 15.64], [-2.16, 9.16, 17.81], [-8.64, 4.58, 17.81], [-4.32, 6.11, 19.97], [-2.16, 7.64, 19.97], [-6.48, 3.05, 22.13], [-8.64, 4.58, 22.13], [-4.32, 6.12, 24.26], [-2.15, 7.63, 24.29], [-2.17, 9.16, 26.46], [-8.65, 4.56, 26.42], [-4.29, 6.49, 28.06], [-2.13, 7.76, 28.73], [-8.65, 6.57, 7.51], [-10.81, 7.85, 6.73], [-10.8, 9.14, 9.07], [-8.64, 10.68, 9.2], [0.0, 0.01, 11.34], [-10.8, 7.66, 11.3], [-10.8, 9.16, 13.48], [0.0, 4.58, 13.48], [0.0, 0.0, 15.64], [-10.8, 7.64, 15.64], [2.16, 3.05, 17.81], [0.0, 4.58, 17.81], [0.0, 0.0, 19.97], [-10.8, 7.64, 19.97], [-10.8, 9.16, 22.13], [0.0, 4.58, 22.13], [-0.0, 0.01, 24.26], [-10.8, 7.65, 24.32], [-10.81, 9.13, 26.54], [0.0, 4.55, 26.44], [0.04, 0.41, 28.11], [-10.74, 7.78, 28.86], [-0.01, 0.46, 7.51], [-2.17, 1.74, 6.73], [-2.16, 3.03, 9.07], [0.0, 4.57, 9.2], [0.0, 6.12, 11.34], [-2.16, 1.55, 11.3], [-2.16, 3.05, 13.48], [-4.32, 4.58, 13.48], [-0.0, 6.11, 15.64], [-2.16, 1.53, 15.64], [-2.16, 3.05, 17.81], [-4.32, 4.58, 17.81], [-0.0, 6.11, 19.97], [-2.16, 1.53, 19.97], [-2.16, 3.05, 22.13], [-4.32, 4.58, 22.13], [0.02, 6.11, 24.28], [-2.15, 1.54, 24.32], [-2.16, 2.97, 26.57], [-4.31, 4.53, 26.39], [0.07, 6.46, 28.19], [-2.11, 1.68, 28.94], [-4.01, 2.54, 49.26], [-2.77, 5.31, 49.27], [-4.64, 4.51, 49.18], [-2.01, 2.82, 49.15], [-1.33, 3.35, 47.79], [-0.07, 6.14, 47.8], [-1.4, 5.06, 47.77], [-0.75, 7.68, 47.77], [-1.98, 2.82, 46.4], [-4.64, 4.49, 46.41], [-2.73, 5.28, 46.17], [-4.01, 2.48, 46.18], [-1.31, 3.25, 44.5], [-5.44, 4.52, 44.51], [-1.94, 5.24, 44.28], [-0.37, 8.17, 44.28], [-4.01, 2.6, 42.91], [2.61, 6.89, 42.91], [-4.11, 4.3, 42.91], [-2.36, 2.33, 42.91], [-0.36, 8.17, 41.55], [-1.94, 5.24, 41.55], [-5.44, 4.51, 41.32], [-1.31, 3.25, 41.33], [-4.01, 2.48, 39.64], [-2.74, 5.28, 39.65], [-4.64, 4.48, 39.42], [-1.99, 2.82, 39.42], [-1.31, 3.36, 38.06], [-0.09, 6.13, 38.06], [-1.41, 5.07, 38.06], [-0.74, 7.68, 38.06], [-1.98, 2.82, 36.7], [-4.64, 4.48, 36.7], [-2.73, 5.28, 36.44], [-4.0, 2.48, 36.48], [-1.3, 3.23, 34.75], [-5.44, 4.53, 34.8], [-1.91, 5.26, 34.56], [-0.31, 8.15, 34.6], [-4.0, 2.58, 33.21], [2.65, 6.88, 33.17], [-4.08, 4.29, 33.24], [-2.35, 2.33, 33.14], [-0.43, 8.2, 31.87], [-1.97, 5.28, 31.79], [-5.45, 4.45, 31.71], [-1.37, 3.32, 31.56], [-10.49, 5.6, 49.26], [-9.25, 8.37, 49.27], [-11.12, 7.57, 49.18], [-8.49, 5.88, 49.15], [-7.81, 6.41, 47.79], [-6.56, 9.19, 47.8], [-7.88, 8.12, 47.77], [-7.23, 10.74, 47.77], [-8.46, 5.87, 46.4], [-11.12, 7.55, 46.41], [-9.22, 8.33, 46.17], [-10.49, 5.54, 46.18], [-7.79, 6.3, 44.5], [-11.92, 7.57, 44.51], [-8.42, 8.29, 44.28], [-6.85, 11.22, 44.28], [-10.49, 5.66, 42.91], [-3.87, 9.95, 42.91], [-10.59, 7.36, 42.91], [-8.85, 5.39, 42.91], [-6.85, 11.22, 41.55], [-8.42, 8.3, 41.55], [-11.92, 7.57, 41.32], [-7.79, 6.3, 41.33], [-10.49, 5.54, 39.64], [-9.22, 8.33, 39.65], [-11.12, 7.53, 39.42], [-8.47, 5.88, 39.42], [-7.79, 6.42, 38.06], [-6.57, 9.18, 38.06], [-7.89, 8.12, 38.06], [-7.22, 10.74, 38.06], [-8.47, 5.88, 36.7], [-11.12, 7.53, 36.7], [-9.23, 8.34, 36.46], [-10.49, 5.53, 36.45], [-7.8, 6.32, 34.79], [-11.92, 7.55, 34.77], [-8.46, 8.31, 34.59], [-6.88, 11.22, 34.56], [-10.51, 5.62, 33.16], [-3.87, 9.94, 33.18], [-10.59, 7.33, 33.17], [-8.86, 5.38, 33.25], [-6.82, 11.14, 31.81], [-8.38, 8.28, 31.84], [1.04, 1.54, 31.61], [-7.77, 6.27, 31.69], [-5.09, 7.12, 49.26], [-3.85, 9.89, 49.27], [-5.72, 9.09, 49.18], [-3.09, 7.4, 49.15], [-2.41, 7.94, 47.79], [-5.48, 4.61, 47.8], [-6.8, 3.54, 47.77], [-6.15, 6.16, 47.77], [-3.06, 7.4, 46.4], [-5.72, 9.07, 46.41], [-3.81, 9.86, 46.17], [-5.09, 7.06, 46.18], [-2.39, 7.83, 44.5], [-6.52, 9.1, 44.51], [-7.34, 3.71, 44.28], [-5.77, 6.64, 44.28], [-5.09, 7.18, 42.91], [-2.79, 5.37, 42.91], [-5.19, 8.89, 42.91], [-3.44, 6.92, 42.91], [-5.76, 6.64, 41.55], [-7.34, 3.71, 41.55], [-6.52, 9.1, 41.32], [-2.39, 7.83, 41.33], [-5.09, 7.07, 39.64], [-3.82, 9.86, 39.65], [-5.72, 9.06, 39.42], [-3.07, 7.4, 39.42], [-2.39, 7.95, 38.06], [-5.49, 4.6, 38.06], [-6.81, 3.54, 38.06], [-6.14, 6.15, 38.06], [-3.06, 7.4, 36.7], [-5.72, 9.06, 36.7], [-3.82, 9.86, 36.45], [-5.09, 7.07, 36.47], [-2.35, 7.82, 34.78], [-6.54, 9.09, 34.77], [-7.33, 3.7, 34.56], [-5.77, 6.64, 34.6], [-5.09, 7.14, 33.2], [-2.77, 5.37, 33.18], [-5.19, 8.86, 33.19], [-3.44, 6.92, 33.23], [-5.76, 6.54, 31.87], [-7.37, 3.78, 31.8], [-6.49, 9.07, 31.58], [-2.45, 7.89, 31.63], [1.39, 4.07, 49.26], [2.63, 6.84, 49.27], [0.76, 6.04, 49.18], [-9.57, 10.46, 49.15], [-8.89, 10.99, 47.79], [1.01, 1.55, 47.8], [-0.32, 0.48, 47.77], [0.33, 3.1, 47.77], [-9.54, 10.45, 46.4], [0.76, 6.02, 46.41], [2.67, 6.81, 46.17], [1.39, 4.01, 46.18], [-8.87, 10.89, 44.5], [-0.04, 6.04, 44.51], [-0.86, 0.66, 44.28], [0.71, 3.59, 44.28], [1.39, 4.13, 42.91], [-9.27, 8.42, 42.91], [1.29, 5.83, 42.91], [-9.93, 9.97, 42.91], [0.72, 3.59, 41.55], [-0.86, 0.66, 41.55], [-0.04, 6.04, 41.32], [-8.87, 10.89, 41.33], [1.39, 4.01, 39.64], [2.66, 6.81, 39.65], [0.76, 6.0, 39.42], [-9.55, 10.46, 39.42], [-8.87, 11.0, 38.06], [0.99, 1.55, 38.06], [-0.33, 0.48, 38.06], [0.34, 3.1, 38.06], [-9.55, 10.46, 36.7], [0.76, 6.01, 36.7], [2.65, 6.81, 36.46], [1.39, 4.0, 36.46], [-8.9, 10.88, 34.77], [-0.01, 6.04, 34.79], [-0.88, 0.68, 34.59], [0.73, 3.58, 34.57], [1.36, 4.12, 33.16], [-9.26, 8.4, 33.17], [1.31, 5.83, 33.19], [-9.94, 9.95, 33.17], [0.63, 3.62, 31.83], [-0.78, 0.61, 31.84], [-0.09, 6.08, 31.68], [-8.82, 10.88, 31.7]], "relaxed_positions_A": [[-4.33, 6.57, 7.51], [-6.49, 7.85, 6.73], [-6.48, 9.14, 9.07], [-8.64, 4.57, 9.2], [-8.64, 6.12, 11.34], [-6.48, 7.66, 11.3], [-6.48, 9.16, 13.48], [-8.64, 10.69, 13.48], [-8.64, 6.11, 15.64], [-6.48, 7.64, 15.64], [-6.48, 9.16, 17.81], [-8.64, 10.69, 17.81], [-8.64, 6.11, 19.97], [-6.48, 7.64, 19.97], [-6.48, 9.16, 22.13], [-8.64, 10.69, 22.13], [-8.64, 6.12, 24.27], [-6.47, 7.65, 24.29], [-6.51, 9.11, 26.5], [-8.65, 10.67, 26.42], [-8.58, 6.48, 28.18], [-6.4, 7.82, 28.84], [-0.01, 6.57, 7.51], [-2.17, 7.85, 6.73], [-2.16, 9.14, 9.07], [-4.32, 4.57, 9.2], [-4.32, 6.12, 11.34], [-2.16, 7.66, 11.3], [-6.48, 3.05, 13.48], [-8.64, 4.58, 13.48], [-4.32, 6.11, 15.64], [-2.16, 7.64, 15.64], [-2.16, 9.16, 17.81], [-8.64, 4.58, 17.81], [-4.32, 6.11, 19.97], [-2.16, 7.64, 19.97], [-6.48, 3.05, 22.13], [-8.64, 4.58, 22.13], [-4.31, 6.11, 24.27], [-2.15, 7.64, 24.29], [-2.17, 9.15, 26.46], [-8.65, 4.56, 26.42], [-4.28, 6.48, 28.12], [-2.11, 7.78, 28.72], [-8.65, 6.57, 7.51], [-10.81, 7.85, 6.73], [-10.8, 9.14, 9.07], [-8.64, 10.68, 9.2], [0.0, 0.01, 11.34], [-10.8, 7.66, 11.3], [-10.8, 9.16, 13.48], [0.0, 4.58, 13.48], [0.0, 0.0, 15.64], [-10.8, 7.64, 15.64], [2.16, 3.05, 17.81], [0.0, 4.58, 17.81], [0.0, 0.0, 19.97], [-10.8, 7.64, 19.97], [-10.8, 9.16, 22.13], [0.0, 4.58, 22.13], [0.0, 0.01, 24.27], [-10.79, 7.65, 24.32], [-10.81, 9.12, 26.54], [-0.0, 4.53, 26.44], [0.06, 0.43, 28.13], [-10.72, 7.8, 28.87], [-0.01, 0.46, 7.51], [-2.17, 1.74, 6.73], [-2.16, 3.03, 9.07], [0.0, 4.57, 9.2], [0.0, 6.12, 11.34], [-2.16, 1.55, 11.3], [-2.16, 3.05, 13.48], [-4.32, 4.58, 13.48], [0.0, 6.11, 15.64], [-2.16, 1.53, 15.64], [-2.16, 3.05, 17.81], [-4.32, 4.58, 17.81], [0.0, 6.11, 19.97], [-2.16, 1.53, 19.97], [-2.16, 3.05, 22.13], [-4.32, 4.58, 22.13], [0.02, 6.11, 24.28], [-2.15, 1.55, 24.32], [-2.17, 2.95, 26.59], [-4.31, 4.53, 26.4], [0.1, 6.51, 28.14], [-2.09, 1.69, 28.99], [-4.02, 2.54, 49.25], [-2.78, 5.31, 49.26], [-4.65, 4.51, 49.16], [-2.02, 2.82, 49.14], [-1.33, 3.35, 47.78], [-0.08, 6.13, 47.79], [-1.4, 5.06, 47.76], [-0.76, 7.68, 47.76], [-1.99, 2.81, 46.39], [-4.65, 4.49, 46.4], [-2.74, 5.28, 46.16], [-4.02, 2.48, 46.17], [-1.31, 3.25, 44.49], [-5.45, 4.51, 44.5], [-1.94, 5.24, 44.26], [-0.37, 8.17, 44.27], [-4.01, 2.6, 42.9], [2.6, 6.89, 42.9], [-4.11, 4.3, 42.9], [-2.37, 2.33, 42.9], [-0.37, 8.16, 41.54], [-1.94, 5.24, 41.54], [-5.44, 4.51, 41.31], [-1.31, 3.25, 41.32], [-4.01, 2.48, 39.63], [-2.75, 5.28, 39.64], [-4.64, 4.47, 39.41], [-1.99, 2.82, 39.41], [-1.31, 3.36, 38.05], [-0.1, 6.13, 38.05], [-1.41, 5.06, 38.05], [-0.75, 7.68, 38.05], [-1.99, 2.82, 36.68], [-4.64, 4.48, 36.68], [-2.74, 5.28, 36.44], [-4.01, 2.48, 36.47], [-1.3, 3.23, 34.76], [-5.46, 4.53, 34.79], [-1.92, 5.25, 34.54], [-0.33, 8.15, 34.57], [-4.0, 2.6, 33.19], [2.62, 6.89, 33.15], [-4.09, 4.3, 33.23], [-2.36, 2.34, 33.14], [-0.42, 8.21, 31.83], [-1.99, 5.3, 31.76], [-5.44, 4.46, 31.68], [-1.38, 3.35, 31.6], [-10.5, 5.59, 49.25], [-9.26, 8.36, 49.26], [-11.13, 7.56, 49.16], [-8.5, 5.87, 49.14], [-7.81, 6.41, 47.78], [-6.56, 9.19, 47.79], [-7.88, 8.12, 47.76], [-7.24, 10.74, 47.76], [-8.47, 5.87, 46.39], [-11.13, 7.54, 46.4], [-9.22, 8.33, 46.16], [-10.5, 5.53, 46.17], [-7.79, 6.3, 44.49], [-11.93, 7.57, 44.5], [-8.42, 8.29, 44.26], [-6.85, 11.22, 44.27], [-10.49, 5.65, 42.9], [-3.88, 9.95, 42.9], [-10.59, 7.36, 42.9], [-8.85, 5.39, 42.9], [-6.85, 11.22, 41.54], [-8.42, 8.29, 41.54], [-11.92, 7.57, 41.31], [-7.79, 6.3, 41.32], [-10.49, 5.54, 39.63], [-9.23, 8.33, 39.64], [-11.12, 7.53, 39.41], [-8.47, 5.87, 39.41], [-7.79, 6.42, 38.05], [-6.58, 9.18, 38.05], [-7.89, 8.12, 38.05], [-7.23, 10.73, 38.05], [-8.47, 5.87, 36.68], [-11.12, 7.53, 36.68], [-9.24, 8.34, 36.46], [-10.5, 5.53, 36.45], [-7.81, 6.32, 34.79], [-11.92, 7.55, 34.78], [-8.46, 8.31, 34.56], [-6.87, 11.22, 34.54], [-10.51, 5.64, 33.15], [-3.88, 9.95, 33.17], [-10.6, 7.34, 33.15], [-8.87, 5.39, 33.22], [-6.84, 11.18, 31.78], [-8.39, 8.28, 31.81], [1.0, 1.55, 31.64], [-7.76, 6.28, 31.71], [-5.1, 7.12, 49.25], [-3.86, 9.89, 49.26], [-5.73, 9.09, 49.16], [-3.1, 7.4, 49.14], [-2.41, 7.93, 47.78], [-5.48, 4.61, 47.79], [-6.8, 3.53, 47.76], [-6.16, 6.15, 47.76], [-3.07, 7.4, 46.39], [-5.73, 9.07, 46.4], [-3.82, 9.86, 46.16], [-5.1, 7.06, 46.17], [-2.39, 7.83, 44.49], [-6.53, 9.1, 44.5], [-7.34, 3.71, 44.26], [-5.77, 6.64, 44.27], [-5.09, 7.18, 42.9], [-2.8, 5.36, 42.9], [-5.19, 8.88, 42.9], [-3.45, 6.91, 42.9], [-5.77, 6.64, 41.54], [-7.34, 3.71, 41.54], [-6.52, 9.09, 41.31], [-2.39, 7.83, 41.32], [-5.09, 7.06, 39.63], [-3.83, 9.86, 39.64], [-5.72, 9.06, 39.41], [-3.07, 7.4, 39.41], [-2.39, 7.94, 38.05], [-5.5, 4.6, 38.05], [-6.81, 3.54, 38.05], [-6.15, 6.15, 38.05], [-3.07, 7.4, 36.68], [-5.72, 9.06, 36.68], [-3.83, 9.86, 36.45], [-5.09, 7.06, 36.46], [-2.37, 7.82, 34.78], [-6.54, 9.09, 34.77], [-7.35, 3.7, 34.55], [-5.78, 6.64, 34.55], [-5.09, 7.16, 33.17], [-2.78, 5.38, 33.17], [-5.19, 8.87, 33.17], [-3.45, 6.93, 33.21], [-5.74, 6.56, 31.81], [-7.37, 3.79, 31.79], [-6.52, 9.11, 31.6], [-2.44, 7.89, 31.65], [1.38, 4.07, 49.25], [2.62, 6.84, 49.26], [0.75, 6.04, 49.16], [-9.58, 10.46, 49.14], [-8.89, 10.99, 47.78], [1.0, 1.55, 47.79], [-0.32, 0.48, 47.76], [0.32, 3.1, 47.76], [-9.55, 10.45, 46.39], [0.76, 6.02, 46.4], [2.66, 6.8, 46.16], [1.38, 4.01, 46.17], [-8.87, 10.88, 44.49], [-0.05, 6.04, 44.5], [-0.86, 0.65, 44.26], [0.71, 3.58, 44.27], [1.39, 4.12, 42.9], [-9.28, 8.42, 42.9], [1.29, 5.83, 42.9], [-9.93, 9.97, 42.9], [0.71, 3.58, 41.54], [-0.86, 0.66, 41.54], [-0.04, 6.04, 41.31], [-8.87, 10.88, 41.32], [1.39, 4.01, 39.63], [2.65, 6.8, 39.64], [0.76, 6.0, 39.41], [-9.55, 10.46, 39.41], [-8.87, 11.0, 38.05], [0.98, 1.54, 38.05], [-0.33, 0.48, 38.05], [0.33, 3.1, 38.05], [-9.55, 10.46, 36.68], [0.76, 6.0, 36.68], [2.65, 6.81, 36.45], [1.39, 4.0, 36.46], [-8.89, 10.86, 34.77], [-0.02, 6.04, 34.79], [-0.88, 0.68, 34.54], [0.73, 3.58, 34.55], [1.37, 4.13, 33.16], [-9.27, 8.41, 33.15], [1.3, 5.83, 33.18], [-9.95, 9.96, 33.15], [0.62, 3.63, 31.81], [-0.83, 0.63, 31.79], [-0.11, 6.09, 31.71], [-8.83, 10.9, 31.7]], "largest_force_eV_per_A": 0.026}, "run_times": ["structure search with the learned potential PET-MAD and D3 (280 atoms): 674 s on 16 vCPUs (AMD EPYC).", "r²SCAN+rVV10 potentials and edges of a bulk crystal in our DFT code, 2 runs (2 to 12 atoms): 4 to 14 s each on 16 vCPUs (AMD EPYC, Intel Xeon).", "HSE06 band edges of a bulk crystal in our DFT code, 2 runs (2 to 12 atoms): 8 to 14 s each on 16 vCPUs (AMD EPYC).", "r²SCAN+rVV10 relaxation of a slab in our DFT code, 3 runs (88 to 280 atoms): 108 to 1,090 s each on 16 vCPUs (Intel Xeon).", "r²SCAN+rVV10 single point of a slab in our DFT code, 3 runs (88 to 280 atoms): 150 to 489 s each on 16 vCPUs (AMD EPYC, Intel Xeon)."]}